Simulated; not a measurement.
{"material": "P4mm BaTiO₃(100) on F-43m BN(100)", "family": "junctions of semiconductors and insulators", "design": {"substrate": "BN F-43m", "film": "BaTiO3", "fit": 1}, "method": "One abrupt interface between two stoichiometric slabs in vacuum, at 0 K, with the film strained to the substrate. The bulk runs that line the slabs up are on that build too, but HSE06's edges are from an earlier one, and keep the places that they have there against the middle of r²SCAN+rVV10's gap. Indices are on the axes of each space group's standard setting. Each crystal was relaxed beforehand in r²SCAN+rVV10 in VASP. The learned potential PET-MAD ranked its faces and endings, and with D3 chose the arrangement, and but for magnetic metals and some other magnets set the film's thinning and inner displacements and each slab's far face, which DFT at first holds as they are. On earlier builds of our DFT code (PAW, 480 eV, dipole correction), r²SCAN+rVV10 first relaxed up to 6 Å on each side of the interface, and the same atoms of each slab alone, for up to three pairs of endings. The reported pair is the one that then had the highest work of separation less the cost of its two cuts, which is the potential's less what the bare slabs gain in DFT. Our DFT code's own optimiser moved every atom of the film, in the joined cell and alone, and the substrate's outer layers in the joined cell. The bare substrate stayed as it was. Band edges are those of the unstrained bulk crystals in HSE06, plus any spin–orbit shift, lined up by the atoms' potentials in each slab's middle, and followed to the interface along any field there. The spin–orbit shifts of BaTiO₃ are from r²SCAN in VASP.", "check_against_measurements": {"summary": "The valence offsets were compared with published measurements on 103 pairs, whatever face was measured, and the conduction offsets on 40, many of them derived from measured gaps. They were 0.91 and 0.93 eV off (root mean square). Half of the valence offsets were within 0.38 eV, but 19 missed by over 1 eV, and the worst by 3.9 eV. Sorted afterwards, those with a face that is said to be made neutral by a partly filled plane, or with a warning of a field, did no better than predicting no change, and those with a gap of over 6 eV were about 1.2 eV off. The work and the dipole are unchecked. About a fifth of the library was added after this comparison: most of its magnets, ordered alloys and semimetals, every crystal of over 24 atoms, and those with Pr, Nd or a noble gas.", "properties": {"valence offset": {"bar": "missed, with a mean error in a change of 0.92 eV, against a bar of 0.35 and 1.76 for predicting no change", "least_change_taken_as_resolved": "0.95 eV"}, "conduction offset": {"bar": "missed, with a mean error in a change of 0.70 eV, against a bar of 0.35 and 1.42 for predicting no change", "least_change_taken_as_resolved": "0.95 eV"}}}, "known_limit": "Our DFT code often warns that a k-mesh, which is shifted off Γ, lacks the crystal's symmetry. For 107 bulk crystals with that warning, the HSE06 gaps were within 0.1 eV of VASP's. Its effect on the slabs is untested.", "warnings": ["Nothing tests how far the two crystals would react in time, or whether this interface could be grown. Other faces, endings or oxygen contents can give very different values."], "caution": "Some of these results are doubtful; see the notes after them.", "substrate": {"formula": "BN", "space_group": "F-43m", "lattice_lengths_A": [3.611, 3.611, 3.611], "face": "(100)", "cells_in_the_ending": 2, "outer_planes_before_relaxing": "B, N₂ at 0.9 Å, B₂ at 1.8 Å, N₂ at 2.7 Å", "on_the_relaxed_bare_face": "each element's outermost atom lies at a depth of 0.0 Å for B and 0.4 Å for N", "hse06_gap_eV": 5.79, "r2scan_rvv10_gap_without_spin_orbit_coupling_eV": 4.95, "spin_orbit_coupling_included": false, "bare_ionisation_energy_eV": 6.3, "bare_electron_affinity_eV": 0.51}, "film": {"formula": "BaTiO3", "space_group": "P4mm", "lattice_lengths_A": [3.976, 3.976, 4.038], "face": "(100)", "cells_in_the_ending": 1, "outer_planes_before_relaxing": "TiO₂, BaO at 2.0 Å", "on_the_relaxed_bare_face": "each element's outermost atom lies at a depth of 0.0 Å for O, 0.1 Å for Ti and 1.9 Å for Ba", "note": "The lattice lengths are the unstrained crystal's, and the bare levels the strained film's.", "hse06_gap_eV": 3.28, "r2scan_rvv10_gap_without_spin_orbit_coupling_eV": 2.21, "spin_orbit_coupling_included": true, "bare_ionisation_energy_eV": 7.33, "bare_electron_affinity_eV": 4.04}, "fit": "4 cells of BaTiO₃(100) on 10 of BN(100), with [001] along [02-1], in 65.2 Å² and 260 atoms; the film is strained by +1.5% and +0.0% in the plane, and started at +0.7% along its normal", "values": {"valence_offset_eV": -1.35, "conduction_offset_eV": -3.86, "work_of_separation_J_per_m2": 2.9, "shortest_distance_across_A": 1.37, "interface_dipole_eV": -0.32, "alignment": "staggered (type II), with the lower conduction edge in BaTiO₃ and the higher valence edge in BN"}, "standard_errors": {}, "definitions": {"valence_offset_eV": "The film's valence edge less the substrate's.", "conduction_offset_eV": "The film's conduction edge less the substrate's.", "work_of_separation_J_per_m2": "The energy to part the interface into two relaxed slabs, with the film still strained.", "shortest_distance_across_A": "The shortest distance between an atom of the substrate and one of the film.", "interface_dipole_eV": "How far joining raises the film's levels against the substrate's, from where a common vacuum level puts them."}, "search": ["the learned potential PET-MAD, with D3's dispersion, relaxed 128 placings of 4 pairs of endings, and has a work of separation of 3.06 J/m² for this one", "BN(100) is made neutral by a partly filled outer plane, and ends, before relaxing and in 2 cells of its face, in B, N₂ at 0.9 Å, B₂ at 1.8 Å, N₂ at 2.7 Å", "BaTiO₃ ends, before relaxing and in one cell of its face, in TiO₂, BaO at 2.0 Å"], "other_endings": [], "bonding": "shortest distance across 1.37 Å (O–B, the film's atom first); contacts within 1.17 times their covalent radii and 0.7 Å of both atoms' shortest: O–B 7.7 per nm² at 1.37–1.41 Å, Ti–N 9.2 per nm² at 1.99–2.19 Å", "structure": {"cell_A": [[-2.553, 7.659, 0.0], [-7.659, -2.553, 0.0], [0.0, 0.0, 46.08]], "symbols": "B N N B B N N B B N N B B N N B B N N B B N N B B N N B B N N B B N N B B N N B B N N B B N N B B N N B B N N B B N N B B N N B B N N B B N N B B N N B B N N B B N N B B N N B B N N B B N N B B N N B B N N B B N N B B N N B B N N B B N N B B N N B B N N B B N N B B N N B B N N B B N N B B N N B B N N B B N N B B N N B Ba O Ti O O Ba O Ti O O Ba O Ti O O Ba O Ti O O Ba O Ti O O Ba O Ti O O Ba O Ti O O Ba O Ti O O Ba O Ti O O Ba O Ti O O Ba O Ti O O Ba O Ti O O Ba O Ti O O Ba O Ti O O Ba O Ti O O Ba O Ti O O Ba O Ti O O Ba O Ti O O Ba O Ti O O Ba O Ti O O", "substrate_atoms": 160, "positions_from_the_learned_potential_A": [[-5.11, 0.0, 6.52], [-5.11, 3.84, 6.9], [-5.11, 1.27, 6.9], [-6.38, 3.83, 7.81], [-6.38, 1.28, 7.81], [-6.37, 2.55, 8.72], [-3.84, 2.55, 8.71], [-5.11, 0.0, 9.62], [-5.11, 2.55, 9.62], [-5.11, 3.83, 10.51], [-5.11, 1.28, 10.51], [-6.38, 3.83, 11.41], [-6.38, 1.28, 11.41], [-6.38, 2.55, 12.32], [-3.83, 2.55, 12.32], [-5.11, 0.0, 13.22], [-5.11, 2.55, 13.22], [-5.11, 3.83, 14.12], [-5.11, 1.28, 14.12], [-3.83, 1.28, 15.02], [-6.38, 1.28, 15.02], [-6.38, 2.55, 15.93], [-3.83, 2.55, 15.93], [-5.12, 0.0, 16.83], [-5.1, 2.55, 16.85], [-5.07, 3.86, 17.75], [-5.13, 1.26, 17.76], [-3.86, 1.23, 18.67], [-6.42, 1.25, 18.67], [-6.34, 2.58, 19.51], [-3.87, 2.54, 19.59], [-5.13, 2.85, 20.24], [-7.66, 2.55, 6.52], [-5.11, -1.27, 6.9], [-7.66, 3.82, 6.9], [-6.38, -1.28, 7.81], [-8.93, 3.83, 7.81], [-8.92, 5.11, 8.72], [-6.4, 5.11, 8.71], [-7.66, 2.55, 9.62], [-7.66, 5.11, 9.62], [-5.11, -1.28, 10.51], [-7.66, 3.83, 10.51], [-6.38, -1.28, 11.41], [-8.94, 3.83, 11.41], [-8.94, 5.11, 12.32], [-6.38, 5.11, 12.32], [-7.66, 2.55, 13.22], [-7.66, 5.11, 13.22], [-5.11, -1.28, 14.12], [-7.66, 3.83, 14.12], [-6.38, 3.83, 15.02], [-8.94, 3.83, 15.02], [-8.94, 5.11, 15.93], [-6.38, 5.11, 15.93], [-7.65, 2.55, 16.81], [-7.66, 5.13, 16.81], [-5.12, -1.25, 17.72], [-7.64, 3.83, 17.67], [-6.38, 3.9, 18.59], [-8.89, 3.89, 18.56], [-8.88, 5.08, 19.47], [-6.44, 5.11, 19.48], [-7.67, 5.38, 20.19], [-0.0, 0.0, 6.52], [-7.66, 1.29, 6.9], [-7.66, -1.28, 6.9], [-1.28, 3.83, 7.81], [-1.28, 1.28, 7.81], [-1.26, 2.55, 8.72], [-6.4, -0.0, 8.71], [-10.21, 5.11, 9.62], [-7.66, 0.0, 9.62], [-7.66, 1.28, 10.51], [-7.66, -1.28, 10.51], [-1.28, 3.83, 11.41], [-1.28, 1.28, 11.41], [-1.28, 2.55, 12.32], [-6.38, 0.0, 12.32], [-7.66, -2.55, 13.22], [-7.66, 0.0, 13.22], [-7.66, 1.28, 14.12], [-7.66, -1.28, 14.12], [-6.38, -1.28, 15.02], [-1.28, 1.28, 15.02], [-1.28, 2.55, 15.93], [-6.38, 0.0, 15.93], [-7.66, -2.55, 16.82], [-7.66, -0.01, 16.82], [-7.65, 1.27, 17.72], [-7.68, -1.28, 17.72], [-6.41, -1.3, 18.66], [-1.33, 1.22, 18.59], [-1.34, 2.54, 19.47], [-6.53, -0.01, 19.66], [-7.85, -0.23, 20.27], [-2.56, 2.55, 6.52], [-2.55, 6.39, 6.9], [-2.55, 3.82, 6.9], [-3.83, 6.38, 7.81], [-3.83, 3.83, 7.81], [-3.82, 5.11, 8.72], [-8.95, 2.55, 8.71], [-2.55, 2.55, 9.62], [-2.55, 5.11, 9.62], [-2.55, 6.38, 10.51], [-2.55, 3.83, 10.51], [-3.83, 6.38, 11.41], [-3.83, 3.83, 11.41], [-3.83, 5.11, 12.32], [-8.94, 2.55, 12.32], [-2.55, 2.55, 13.22], [-2.55, 5.11, 13.22], [-2.55, 6.38, 14.12], [-2.55, 3.83, 14.12], [-1.28, 3.83, 15.02], [-3.83, 3.83, 15.02], [-3.83, 5.11, 15.93], [-8.94, 2.55, 15.93], [-2.56, 2.55, 16.82], [-2.55, 5.11, 16.83], [-2.53, 6.39, 17.72], [-2.54, 3.83, 17.73], [-8.92, 1.26, 18.6], [-3.76, 3.85, 18.68], [-3.64, 5.11, 19.6], [-8.8, 2.56, 19.47], [-2.33, 5.35, 20.19], [-5.11, 5.11, 6.52], [-2.55, 1.29, 6.9], [-5.11, 6.38, 6.9], [-3.83, 1.28, 7.81], [-3.83, -1.28, 7.81], [-3.82, -0.0, 8.72], [-1.29, -0.0, 8.71], [-5.11, 5.11, 9.62], [-2.55, 0.0, 9.62], [-2.55, 1.28, 10.51], [-5.11, 6.38, 10.51], [-3.83, 1.28, 11.41], [-3.83, -1.28, 11.41], [-3.83, 0.0, 12.32], [-1.28, 0.0, 12.32], [-5.11, 5.11, 13.22], [-2.55, 0.0, 13.22], [-2.55, 1.28, 14.12], [-5.11, 6.38, 14.12], [-3.83, 6.38, 15.02], [-3.83, -1.28, 15.02], [-3.83, 0.0, 15.93], [-1.28, 0.0, 15.93], [-5.09, 5.12, 16.83], [-2.56, -0.0, 16.83], [-2.6, 1.28, 17.7], [-5.09, 6.36, 17.72], [-3.8, 6.4, 18.65], [-3.83, -1.27, 18.63], [-3.82, -0.03, 19.54], [-1.36, 0.0, 19.47], [-2.55, -0.34, 20.19], [-10.09, 5.14, 39.5], [-6.16, -0.01, 39.56], [-6.31, 0.06, 37.66], [-6.83, 1.88, 37.66], [-8.08, -0.62, 37.66], [-10.08, 5.13, 35.63], [-6.17, -0.01, 35.65], [-6.33, 0.05, 33.63], [-6.81, 1.89, 33.7], [-8.06, -0.62, 33.7], [-10.09, 5.12, 31.67], [-6.19, 0.0, 31.73], [-6.33, 0.05, 29.63], [-6.81, 1.89, 29.7], [-8.06, -0.62, 29.7], [-10.09, 5.12, 27.67], [-6.19, 0.0, 27.72], [-6.28, 0.03, 25.78], [-6.81, 1.82, 25.69], [-8.02, -0.62, 25.69], [-7.49, -2.47, 23.5], [-6.1, -0.08, 23.51], [-5.68, 0.08, 21.62], [-7.06, 1.62, 21.79], [-8.14, -0.74, 21.51], [-8.82, 1.31, 39.5], [-7.44, 3.82, 39.56], [-7.59, 3.89, 37.66], [-8.1, 5.71, 37.66], [-9.36, 3.21, 37.66], [-8.81, 1.3, 35.63], [-7.45, 3.82, 35.65], [-7.61, 3.88, 33.63], [-8.09, 5.72, 33.7], [-9.34, 3.21, 33.7], [-8.81, 1.29, 31.67], [-7.46, 3.83, 31.73], [-7.61, 3.88, 29.63], [-8.09, 5.72, 29.7], [-9.34, 3.21, 29.7], [-8.81, 1.29, 27.67], [-7.46, 3.83, 27.72], [-7.64, 3.89, 25.61], [-8.14, 5.72, 25.69], [-9.4, 3.18, 25.66], [-8.76, 1.25, 23.78], [-7.49, 3.8, 23.78], [-7.53, 3.08, 21.04], [-7.77, 5.88, 21.49], [-2.15, 5.84, 21.47], [-6.26, 6.42, 39.5], [-2.33, 1.27, 39.56], [-2.48, 1.33, 37.66], [-3.0, 3.16, 37.66], [-4.25, 0.65, 37.66], [-6.25, 6.41, 35.63], [-2.34, 1.27, 35.65], [-2.5, 1.33, 33.63], [-2.99, 3.16, 33.7], [-4.23, 0.66, 33.7], [-6.26, 6.4, 31.67], [-2.36, 1.28, 31.73], [-2.5, 1.33, 29.63], [-2.99, 3.16, 29.7], [-4.23, 0.66, 29.7], [-6.26, 6.4, 27.67], [-2.36, 1.28, 27.72], [-2.45, 1.33, 25.64], [-3.01, 3.2, 25.69], [-4.26, 0.63, 25.71], [-3.7, -1.21, 23.81], [-2.28, 1.27, 23.87], [-2.54, 1.97, 21.11], [-2.86, 3.43, 21.91], [-4.21, 1.07, 21.84], [-4.99, 2.59, 39.5], [-3.61, 5.09, 39.56], [-3.76, 5.16, 37.66], [-4.28, 6.99, 37.66], [-5.53, 4.48, 37.66], [-4.98, 2.58, 35.63], [-3.62, 5.1, 35.65], [-3.78, 5.15, 33.63], [-4.26, 6.99, 33.7], [-5.51, 4.49, 33.7], [-4.98, 2.57, 31.67], [-3.63, 5.11, 31.73], [-3.78, 5.15, 29.63], [-4.26, 6.99, 29.7], [-5.51, 4.49, 29.7], [-4.98, 2.57, 27.67], [-3.63, 5.11, 27.72], [-3.77, 5.17, 25.8], [-4.25, 6.96, 25.72], [-5.52, 4.51, 25.73], [-4.98, 2.56, 23.84], [-3.9, 5.18, 23.56], [-4.05, 5.07, 21.75], [-4.96, 6.67, 21.42], [-5.38, 3.63, 21.37]], "relaxed_positions_A": [[-5.11, 0.0, 6.52], [-5.11, 3.84, 6.9], [-5.11, 1.27, 6.9], [-6.38, 3.83, 7.81], [-6.38, 1.28, 7.81], [-6.37, 2.55, 8.72], [-3.84, 2.55, 8.71], [-5.11, 0.0, 9.62], [-5.11, 2.55, 9.62], [-5.11, 3.83, 10.51], [-5.11, 1.28, 10.51], [-6.38, 3.83, 11.41], [-6.38, 1.28, 11.41], [-6.38, 2.55, 12.32], [-3.83, 2.55, 12.32], [-5.11, 0.0, 13.22], [-5.11, 2.55, 13.22], [-5.11, 3.83, 14.12], [-5.11, 1.28, 14.12], [-3.83, 1.28, 15.02], [-6.38, 1.28, 15.02], [-6.38, 2.55, 15.93], [-3.83, 2.55, 15.93], [-5.11, 0.0, 16.84], [-5.1, 2.55, 16.85], [-5.07, 3.85, 17.75], [-5.13, 1.26, 17.77], [-3.86, 1.23, 18.68], [-6.42, 1.26, 18.68], [-6.34, 2.58, 19.51], [-3.87, 2.55, 19.59], [-5.12, 2.85, 20.26], [-7.66, 2.55, 6.52], [-5.11, -1.27, 6.9], [-7.66, 3.82, 6.9], [-6.38, -1.28, 7.81], [-8.93, 3.83, 7.81], [-8.92, 5.11, 8.72], [-6.4, 5.11, 8.71], [-7.66, 2.55, 9.62], [-7.66, 5.11, 9.62], [-5.11, -1.28, 10.51], [-7.66, 3.83, 10.51], [-6.38, -1.28, 11.41], [-8.94, 3.83, 11.41], [-8.94, 5.11, 12.32], [-6.38, 5.11, 12.32], [-7.66, 2.55, 13.22], [-7.66, 5.11, 13.22], [-5.11, -1.28, 14.12], [-7.66, 3.83, 14.12], [-6.38, 3.83, 15.02], [-8.94, 3.83, 15.02], [-8.94, 5.11, 15.93], [-6.38, 5.11, 15.93], [-7.65, 2.55, 16.82], [-7.66, 5.12, 16.82], [-5.12, -1.25, 17.73], [-7.63, 3.83, 17.68], [-6.38, 3.9, 18.6], [-8.88, 3.89, 18.58], [-8.88, 5.09, 19.49], [-6.43, 5.1, 19.52], [-7.67, 5.42, 20.18], [-0.0, 0.0, 6.52], [-7.66, 1.29, 6.9], [-7.66, -1.28, 6.9], [-1.28, 3.83, 7.81], [-1.28, 1.28, 7.81], [-1.26, 2.55, 8.72], [-6.4, -0.0, 8.71], [-10.21, 5.11, 9.62], [-7.66, 0.0, 9.62], [-7.66, 1.28, 10.51], [-7.66, -1.28, 10.51], [-1.28, 3.83, 11.41], [-1.28, 1.28, 11.41], [-1.28, 2.55, 12.32], [-6.38, 0.0, 12.32], [-7.66, -2.55, 13.22], [-7.66, 0.0, 13.22], [-7.66, 1.28, 14.12], [-7.66, -1.28, 14.12], [-6.38, -1.28, 15.02], [-1.28, 1.28, 15.02], [-1.28, 2.55, 15.93], [-6.38, 0.0, 15.93], [-7.66, -2.55, 16.82], [-7.66, -0.01, 16.83], [-7.65, 1.26, 17.73], [-7.68, -1.29, 17.73], [-6.42, -1.3, 18.66], [-1.34, 1.22, 18.61], [-1.34, 2.54, 19.48], [-6.54, -0.01, 19.67], [-7.85, -0.24, 20.28], [-2.56, 2.55, 6.52], [-2.55, 6.39, 6.9], [-2.55, 3.82, 6.9], [-3.83, 6.38, 7.81], [-3.83, 3.83, 7.81], [-3.82, 5.11, 8.72], [-8.95, 2.55, 8.71], [-2.55, 2.55, 9.62], [-2.55, 5.11, 9.62], [-2.55, 6.38, 10.51], [-2.55, 3.83, 10.51], [-3.83, 6.38, 11.41], [-3.83, 3.83, 11.41], [-3.83, 5.11, 12.32], [-8.94, 2.55, 12.32], [-2.55, 2.55, 13.22], [-2.55, 5.11, 13.22], [-2.55, 6.38, 14.12], [-2.55, 3.83, 14.12], [-1.28, 3.83, 15.02], [-3.83, 3.83, 15.02], [-3.83, 5.11, 15.93], [-8.94, 2.55, 15.93], [-2.56, 2.55, 16.83], [-2.55, 5.11, 16.83], [-2.54, 6.39, 17.72], [-2.54, 3.83, 17.73], [-8.92, 1.26, 18.61], [-3.76, 3.86, 18.68], [-3.64, 5.11, 19.62], [-8.82, 2.55, 19.48], [-2.34, 5.37, 20.21], [-5.11, 5.11, 6.52], [-2.55, 1.29, 6.9], [-5.11, 6.38, 6.9], [-3.83, 1.28, 7.81], [-3.83, -1.28, 7.81], [-3.82, -0.0, 8.72], [-1.29, -0.0, 8.71], [-5.11, 5.11, 9.62], [-2.55, 0.0, 9.62], [-2.55, 1.28, 10.51], [-5.11, 6.38, 10.51], [-3.83, 1.28, 11.41], [-3.83, -1.28, 11.41], [-3.83, 0.0, 12.32], [-1.28, -0.0, 12.32], [-5.11, 5.11, 13.22], [-2.55, 0.0, 13.22], [-2.55, 1.28, 14.12], [-5.11, 6.38, 14.12], [-3.83, 6.38, 15.02], [-3.83, -1.28, 15.02], [-3.83, 0.0, 15.93], [-1.28, -0.0, 15.93], [-5.1, 5.11, 16.83], [-2.56, -0.01, 16.83], [-2.59, 1.28, 17.72], [-5.1, 6.36, 17.73], [-3.79, 6.4, 18.66], [-3.84, -1.28, 18.63], [-3.82, -0.03, 19.58], [-1.36, 0.0, 19.51], [-2.55, -0.37, 20.21], [-10.11, 5.14, 39.56], [-6.2, -0.0, 39.62], [-6.32, 0.05, 37.75], [-6.85, 1.88, 37.71], [-8.1, -0.62, 37.71], [-10.1, 5.14, 35.68], [-6.2, -0.0, 35.69], [-6.34, 0.07, 33.76], [-6.84, 1.87, 33.72], [-8.08, -0.62, 33.72], [-10.1, 5.14, 31.73], [-6.2, -0.0, 31.72], [-6.34, 0.06, 29.82], [-6.83, 1.86, 29.75], [-8.07, -0.62, 29.76], [-10.1, 5.13, 27.75], [-6.2, -0.01, 27.72], [-6.29, 0.03, 25.88], [-6.83, 1.84, 25.74], [-8.05, -0.62, 25.75], [-7.5, -2.46, 23.49], [-6.09, -0.06, 23.47], [-5.67, 0.08, 21.61], [-7.12, 1.66, 21.78], [-8.16, -0.73, 21.53], [-8.83, 1.31, 39.56], [-7.47, 3.82, 39.61], [-7.6, 3.89, 37.71], [-8.13, 5.73, 37.71], [-9.39, 3.21, 37.71], [-8.82, 1.31, 35.68], [-7.48, 3.82, 35.71], [-7.62, 3.9, 33.69], [-8.12, 5.71, 33.72], [-9.37, 3.21, 33.72], [-8.83, 1.31, 31.73], [-7.47, 3.82, 31.76], [-7.62, 3.9, 29.69], [-8.11, 5.71, 29.75], [-9.37, 3.2, 29.75], [-8.82, 1.31, 27.76], [-7.5, 3.81, 27.8], [-7.64, 3.9, 25.63], [-8.14, 5.73, 25.74], [-9.41, 3.19, 25.7], [-8.75, 1.24, 23.82], [-7.49, 3.82, 23.83], [-7.55, 3.11, 21.0], [-7.76, 5.89, 21.5], [-2.17, 5.85, 21.5], [-6.27, 6.41, 39.56], [-2.37, 1.27, 39.61], [-2.49, 1.33, 37.71], [-3.03, 3.17, 37.71], [-4.28, 0.66, 37.71], [-6.27, 6.41, 35.68], [-2.37, 1.27, 35.71], [-2.52, 1.35, 33.69], [-3.01, 3.15, 33.72], [-4.26, 0.65, 33.72], [-6.27, 6.41, 31.73], [-2.36, 1.27, 31.76], [-2.51, 1.35, 29.7], [-3.01, 3.16, 29.75], [-4.26, 0.65, 29.75], [-6.26, 6.41, 27.77], [-2.35, 1.28, 27.82], [-2.45, 1.33, 25.69], [-3.01, 3.19, 25.75], [-4.27, 0.64, 25.78], [-3.71, -1.2, 23.86], [-2.29, 1.26, 23.91], [-2.56, 1.98, 21.09], [-2.83, 3.45, 21.9], [-4.23, 1.13, 21.86], [-5.0, 2.59, 39.56], [-3.65, 5.1, 39.62], [-3.76, 5.16, 37.74], [-4.3, 6.99, 37.71], [-5.55, 4.49, 37.71], [-5.0, 2.59, 35.68], [-3.65, 5.1, 35.69], [-3.79, 5.17, 33.76], [-4.28, 6.97, 33.72], [-5.53, 4.49, 33.72], [-5.0, 2.59, 31.73], [-3.65, 5.1, 31.72], [-3.78, 5.17, 29.82], [-4.28, 6.97, 29.75], [-5.52, 4.48, 29.74], [-4.99, 2.59, 27.75], [-3.64, 5.11, 27.73], [-3.77, 5.18, 25.88], [-4.27, 6.98, 25.79], [-5.54, 4.51, 25.78], [-4.99, 2.55, 23.89], [-3.92, 5.17, 23.57], [-4.06, 5.07, 21.77], [-4.95, 6.68, 21.47], [-5.36, 3.62, 21.4]], "largest_force_eV_per_A": 0.031}, "notes_on_the_results": {"warnings": ["BN's bare levels, and so the dipole, are those of its partly filled plane, and may be far from a real surface's. So may the line-up, where the crystals hardly bond.", "The crystals have begun to react or mix, and the values include that. These atoms have lost at least half of their shortest bonds to their own crystal, and are bonded to the other: 2 O of BaTiO₃ (from Ti to B).", "The film is thin, and has vacuum above it, so one under an electrode could keep more polarisation. Where the cell is wide enough, it may have lost its field by splitting into columns that are polarised in opposite directions, in a pattern that depends on the cell and can differ between the joined cell and the film alone. The comparison with measurements had nearly rigid films, and doesn't test a freed one."]}, "run_times": ["structure search with the learned potential PET-MAD and D3 (260 atoms): 1,501 s on 16 vCPUs (AMD EPYC).", "r²SCAN+rVV10 potentials and edges of a bulk crystal in our DFT code, 2 runs (2 to 5 atoms): 5 to 7 s each on 16 vCPUs (AMD EPYC, Intel Xeon).", "HSE06 band edges of a bulk crystal in our DFT code, 2 runs (2 to 5 atoms): 6 to 14 s each on 16 vCPUs (AMD EPYC, Intel Xeon).", "r²SCAN+rVV10 relaxation of a slab in our DFT code, 4 runs (100 to 260 atoms): 63 to 921 s each on 16 vCPUs (AMD EPYC).", "r²SCAN+rVV10 single point of a slab in our DFT code, 3 runs (100 to 260 atoms): 75 to 438 s each on 16 vCPUs (AMD EPYC, Intel Xeon).", "r²SCAN+rVV10 single point of a slab in our DFT code, 2 runs (260 atoms): 130 to 204 s each on 32 vCPUs (AMD EPYC, Intel Xeon).", "r²SCAN+rVV10 single point of a slab in our DFT code (160 atoms): 88 s on 8 vCPUs (AMD EPYC).", "r²SCAN+rVV10 single point of a slab in our DFT code, 2 runs (100 atoms): 103 to 164 s each on 16 vCPUs (Intel Xeon).", "potentials and band edges of a bulk crystal in our DFT code, in r²SCAN+rVV10, 2 runs (2 to 5 atoms): 6 to 9 s each on 16 vCPUs (AMD EPYC).", "r²SCAN+rVV10 relaxation of a slab in our DFT code, by its own optimiser, 2 runs (100 to 260 atoms): 51 to 376 s each on 32 vCPUs (AMD EPYC, Intel Xeon).", "HSE06 band edges of BN, at listed points and over the zone, in our DFT code (2 atoms): 7 s on 16 vCPUs (AMD EPYC).", "HSE06 band edges of BaTiO₃, at listed points and over the zone, in our DFT code (5 atoms): 11 s on 16 vCPUs (AMD EPYC)."]}